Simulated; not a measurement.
{"formula": "PtSc7Cl12", "space_group": "R-3", "property": "magnetic ground state among collinear orders", "method": {"name": "r²SCAN", "program": "dft", "known_error": "On insulators without a U in our tests, it told rightly whether a magnet has a net moment or is an antiferromagnet in 124 of 135, missed measured ordered moments by 0.4 μB on average, and gave an order to 9 of 22 that really have none. Its competing phases and elements may have used any of our builds. Put on one zero, their energies agreed within 0.13 meV per atom in nine of ten, but about one magnetic run in fifty ended in another state."}, "notes": ["The moments are spins alone, and a site's is that within a sphere whose radius is about 0.4 of its atom's shortest bond.", "A label such as Sc1 counts that element's sites, in the structure's order.", "The values with spin–orbit coupling rest on a further run, with no atom moved and the spins started along c. All the others leave it out."], "caution": "Some of these results are doubtful; see the notes after them.", "values": {"magnetic_order": "ferromagnetic", "kind_of_order_is_decided_in_this_method": false, "net_moment_μB_per_formula_unit": 1.0, "magnetisation_T": 0.024, "site_moments_μB": {"Sc1": 0.52}, "with_spin_orbit": {"sizes_of_spin_moments_μB": {"Sc": {"from": 0.02, "to": 0.52}}, "net_spin_moment_μB_per_formula_unit": 1.0}, "without_it_on_the_same_k_points": {"sizes_of_spin_moments_μB": {"Sc": {"from": 0.02, "to": 0.52}}, "net_spin_moment_μB_per_formula_unit": 1.0}, "list_of_orders": [{"order": "parallel spins", "energy_meV_per_magnetic_atom": 0}, {"order": "spins opposed in 1/3 of the Sc1–Sc1 pairs at 8.33 Å", "energy_meV_per_magnetic_atom": 0.3}, {"order": "spins opposed in all of the Sc1–Sc1 pairs at 8.33 Å", "energy_meV_per_magnetic_atom": 0.7}, {"order": "spins opposed in 2/3 of the Sc1–Sc1 pairs at 8.33 Å", "energy_meV_per_magnetic_atom": 0.7}]}, "structure": {"cell": {"a": 13.426, "c": 9.17}, "sites": [["Pt", "3a", 0, 0, 0], ["Sc", "3b", 0, 0, 0.5], ["Sc", "18f", 0.045, 0.1713, 0.8418], ["Cl", "18f", 0.0238, 0.5841, 0.6578], ["Cl", "18f", 0.048, 0.175, 0.3373]], "relaxed_in": "r²SCAN", "starting_structure": "a guess, made by putting other elements into another crystal's structure, and relaxing or resizing it with learned potentials"}, "ground_state": {"method": "r²SCAN", "program": "dft", "energy_above_hull_meV_per_atom": 0}, "notes_on_the_results": {"notes": ["By their coarse meshes of k-points, the list's energies can be several meV off.", "The magnetic order is undecided, since the lowest states are too close to rank with confidence. One of them has opposed spins and no net moment, and the values are for another. The spins lie 8.3 Å or more apart and hardly couple, so they would be paramagnetic at all but the lowest temperatures.", "This is the lowest state found from five collinear starts. The list's distances and energies, per magnetic atom, are from rougher runs with fewer k-points, on the structure relaxed from parallel spins. With the full k-points, and relaxed only where that promised a gain, the best other state lies 0.3 meV per magnetic atom higher. The list leaves out the state without moments, which lies at +226. The atoms that count as magnetic here are 1/7 of the Sc.", "Without a U, the gap in r²SCAN of a compound with moments on an open d shell can be several times too narrow."]}}